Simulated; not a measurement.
{"title": "Sn (adatom) + Ga (top layer) → Sn (top layer) + Ga (adatom), on GaSb(110)", "sort": "incorporation of an adatom", "process": "epitaxy on GaSb from the vapour, or its doping, pretreatment or contamination", "equation": "Sn (adatom) + Ga (top layer) → Sn (top layer) + Ga (adatom)", "surface": "GaSb(110): unreconstructed, and the face of cleavage rather than the usual one of growth. It is clean.", "series": [{"series": "incorporation of an adatom, as the dopant changes (its sublattice: cation sites; crystal: GaSb; face: (110); cover: none)", "what_changes": "the dopant", "here": "Sn"}, {"series": "incorporation of an adatom, as the crystal changes (dopant: Sn; its sublattice: cation sites; face: (110); cover: none)", "what_changes": "the crystal", "here": "GaSb"}], "method": {"slab": "The slab has 5 atomic layers, and was built at the bulk's r²SCAN+rVV10 lattice constants. Its lowest layer is held, as is the underside's ending of H. The top's reconstruction and cover were chosen, and weren't tested against others. For this record DFT relaxed all but the 24 held atoms of the slab's 73 (Ga₃₀SnSb₃₀H₁₂), in a periodic cell of 12.95 by 12.21 Å at 90° (1.58 nm²) that is 25 Å high.", "dft": "Plane-wave PAW DFT in our DFT code, with a cutoff of 510 eV (around which the plane waves fade out), a 2×2 mesh of k-points shifted from Γ by 0.5 and 0.5 of a step, Gaussian smearing of 0.02 eV and a dipole correction. Structures were converged on r²SCAN+rVV10's own forces, to 0.03 eV/Å unless a doubt says otherwise, by our optimiser, in which a learned potential only chooses the next point. Each energy is then a single point with a search for lower electronic states, magnetic ones included. The values in HSE06-D3(BJ), rev-vdW-DF2, RPBE and ωB97M-V are such single points on r²SCAN+rVV10's structures, and not those methods' own minima or saddles. RPBE has no dispersion term, so can put a state that dispersion binds, as it does a large adsorbed molecule, far too high.", "search": "Where a state's sites or forms were searched, that was done with the potential PET-MAD (PET-MAD-S 1.6, learned from r²SCAN without spin), with D3(BJ) added. DFT relaxed the lowest few, and its lowest is given, passing over any that were seen to have split or swapped atoms. A lower form may exist."}, "known_errors": ["This sort of energy hasn't been checked against measurements.", "On our structures, mostly of non-metals, VASP's single points repeated 133 of r²SCAN+rVV10's barriers to 0.008 eV on average (1% of their mean size), and 159 reaction energies to 0.012 eV (1%). A finer k-mesh moved such values by under 0.01 eV on average (under 1%), and by 0.17 eV at most.", "Energies are electronic ones, extrapolated to no smearing, with no zero-point, thermal or entropy terms and no spin–orbit coupling. They hold for this slab and coverage, and the slab's size wasn't varied for this case."], "values": [{"quantity": "incorporation energy", "definition": "The change in energy as an adatom of Sn and one Ga atom of the top layer swap roles, which is negative where that is favoured. Each adatom is in the lowest place that was found near the site, other than those in which it enters the lattice, which can be lower. No path between the two was calculated.", "eV": {"r²SCAN+rVV10": -0.1, "HSE06-D3(BJ)": -0.13, "rev-vdW-DF2": -0.18, "RPBE": -0.14}, "agreement": "The slab's 3 methods with dispersion agree on the sign, and span 0.08 eV. RPBE, without dispersion, has the same sign as r²SCAN+rVV10."}], "states": {"about": "All of these are r²SCAN+rVV10's, unless a key names another method. An atom's number is its place in the cell, and a bonded neighbour is any atom within about 1.3 times the sum of the covalent radii, which at a saddle can be a mere contact. A slab's gap and edges are those of the whole thin slab at its k-points, surface states and underside included, so they aren't the material's own. Those points omit Γ, so they can overstate even the slab's gap, and serve only to compare states. The dipole is the whole cell's, and is positive where its positive end is on top.", "each": [{"state": "Sn as an adatom", "formula": "Ga₃₀SnSb₃₀H₁₂", "forms_relaxed_by_dft": 3, "bonded_neighbours_Å": {"Sn73": "Ga8 2.80, Ga7 2.80, Sb4 3.21, Sb10 3.23", "Ga8": "Sb5 2.66, Sb20 2.66, Sb4 2.69, Sn73 2.80"}, "bader_charges_e": {"Sn73": 0.29, "Ga8": 0.19}, "gap_eV": {"r²SCAN+rVV10": 1.05, "HSE06-D3(BJ)": 1.35}, "band_edges_from_the_vacuum_eV": {"r²SCAN+rVV10": {"highest_filled": -4.92, "lowest_empty": -3.88}, "HSE06-D3(BJ)": {"highest_filled": -5.03, "lowest_empty": -3.67}}, "dipole_e_Å": 0.14, "positions_Å": "Sb4 2.16 4.16 16.21; Sb5 6.42 4.38 16.38; Ga7 0.07 5.83 15.91; Ga8 4.25 5.83 15.91; Sb10 2.16 10.32 16.12; Sb20 4.31 7.50 13.83; Sn73 2.16 7.24 17.12"}, {"state": "Sn in the top layer, and the Ga atom that it displaced as an adatom nearby", "formula": "Ga₃₀SnSb₃₀H₁₂", "forms_relaxed_by_dft": 6, "bonded_neighbours_Å": {"Ga73": "Ga9 2.75, Sn8 2.84, Sb11 3.01", "Sn8": "Ga73 2.84, Sb20 2.85, Sb5 2.86, Sb4 2.90"}, "bader_charges_e": {"Ga73": 0.28, "Sn8": 0.17}, "gap_eV": {"r²SCAN+rVV10": 1.28, "HSE06-D3(BJ)": 1.59}, "band_edges_from_the_vacuum_eV": {"r²SCAN+rVV10": {"highest_filled": -4.95, "lowest_empty": -3.67}, "HSE06-D3(BJ)": {"highest_filled": -5.07, "lowest_empty": -3.48}}, "dipole_e_Å": 0.12, "positions_Å": "Sb4 2.16 4.33 16.38; Sb5 6.49 4.13 16.24; Sn8 4.44 6.12 16.28; Ga9 8.55 5.73 15.80; Sb11 6.48 10.37 16.15; Sb20 4.33 7.51 13.80; Ga73 6.81 7.50 16.99"}]}, "run_times": ["relaxations with the learned potential PET-MAD and D3(BJ), 2 runs (73 atoms): 84 to 85 s each on 8 vCPUs (AMD EPYC).", "r²SCAN+rVV10 relaxation in our DFT code, with the learned potential PET-MAD choosing the steps, 9 runs (73 atoms): 73 to 215 s each on 16 vCPUs (AMD EPYC, Intel Xeon).", "r²SCAN+rVV10 single point in our DFT code, with a search for lower electronic states, 9 runs (73 atoms): 137 to 294 s each on 16 vCPUs (AMD EPYC, Intel Xeon).", "rev-vdW-DF2 single point in our DFT code, with a search for lower electronic states, 2 runs (73 atoms): 132 to 134 s each on 16 vCPUs (AMD EPYC).", "RPBE single point in our DFT code, with a search for lower electronic states, 2 runs (73 atoms): 139 to 275 s each on 16 vCPUs (Intel Xeon).", "HSE06-D3(BJ) single point in our DFT code, with a search for lower electronic states, 2 runs (73 atoms): 26 s each on one H100.", "ωB97M-V single point in our DFT code, with a search for lower electronic states (73 atoms): 74 s on one H100."]}